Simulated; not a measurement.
{"material": "Fd-3m CoCr₂O₄(100) on P6₃mc InN(11-20)", "family": "junctions of semiconductors and insulators", "design": {"substrate": "InN", "film": "CoCr2O4", "fit": 1}, "method": "One abrupt interface between two stoichiometric slabs in vacuum, at 0 K, with the film strained to the substrate. Indices are on the axes of each space group's standard setting. Each crystal was relaxed beforehand in r²SCAN+rVV10 in VASP. The learned potential PET-MAD ranked its faces and endings, and with D3 chose the arrangement, and but for magnetic metals and some other magnets set the film's thinning and inner displacements and each slab's far face, which DFT holds as they are. r²SCAN+rVV10 in our DFT code (PAW, 480 eV, dipole correction) relaxed up to 6 Å on each side of the interface, and the same atoms of each slab alone, for up to three pairs of endings. The values are those of the pair with the highest work of separation less the cost of its two cuts, which is the potential's less what the bare slabs gain in DFT. Band edges are those of the unstrained bulk crystals in HSE06, plus any spin–orbit shift from r²SCAN in VASP, lined up by the atoms' potentials in each slab's middle, and followed to the interface along any field there.", "check_against_measurements": {"summary": "The valence offsets were compared with published measurements on 103 pairs, whatever face was measured, and the conduction offsets on 40, many of them derived from measured gaps. They were 0.91 and 0.93 eV off (root mean square). Half of the valence offsets were within 0.38 eV, but 19 missed by over 1 eV, and the worst by 3.9 eV. Sorted afterwards, those with a face that is said to be made neutral by a partly filled plane, or with a warning of a field, did no better than predicting no change, and those with a gap of over 6 eV were about 1.2 eV off. The work and the dipole are unchecked. About a fifth of the library was added after this comparison: most of its magnets, ordered alloys and semimetals, every crystal of over 24 atoms, and those with Pr, Nd or a noble gas.", "properties": {"valence offset": {"bar": "missed, with a mean error in a change of 0.92 eV, against a bar of 0.35 and 1.76 for predicting no change", "least_change_taken_as_resolved": "0.95 eV"}, "conduction offset": {"bar": "missed, with a mean error in a change of 0.70 eV, against a bar of 0.35 and 1.42 for predicting no change", "least_change_taken_as_resolved": "0.95 eV"}}}, "known_limit": "Our DFT code often warns that a k-mesh, which is shifted off Γ, lacks the crystal's symmetry. For 107 bulk crystals with that warning, the HSE06 gaps were within 0.1 eV of VASP's. Its effect on the slabs is untested.", "warnings": ["HSE06 can miss a magnet's gap by over 1 eV. It makes those of iron(III)'s and chromium(III)'s oxides too wide, and those of manganese(II)'s compounds too narrow.", "Nothing tests how far the two crystals would react in time, or whether this interface could be grown. Other faces, endings or oxygen contents can give very different values."], "caution": "Some of these results are doubtful; see the notes after them.", "substrate": {"formula": "InN", "space_group": "P6_3mc", "lattice_lengths_A": [3.54, 3.54, 5.723], "face": "(11-20)", "cells_in_the_ending": 1, "outer_planes_before_relaxing": "In₂N₂, In₂N₂ at 1.8 Å", "on_the_relaxed_bare_face": "each element's outermost atom lies at a depth of 0.0 Å for N and 0.2 Å for In", "hse06_gap_eV": 0.68, "r2scan_rvv10_gap_without_spin_orbit_coupling_eV": 0.04, "spin_orbit_coupling_included": true, "bare_ionisation_energy_eV": 5.96, "bare_electron_affinity_eV": 5.27}, "film": {"formula": "CoCr2O4", "space_group": "Fd-3m", "lattice_lengths_A": [8.302, 8.302, 8.302], "face": "(100)", "cells_in_the_ending": 1, "outer_planes_before_relaxing": "CrO₂, Co at 1.1 Å, Cr₂O₄ at 2.2 Å (the cut goes through a plane of Cr₂O₄, and leaves it partly filled, with CrO₂)", "on_the_relaxed_bare_face": "each element's outermost atom lies at a depth of 0.0 Å for O, 0.5 Å for Cr and 1.2 Å for Co", "note": "The lattice lengths are the unstrained crystal's, and the bare levels the strained film's.", "hse06_gap_eV": 3.85, "r2scan_rvv10_gap_without_spin_orbit_coupling_eV": 1.65, "spin_orbit_coupling_included": false, "bare_ionisation_energy_eV": 7.2, "bare_electron_affinity_eV": 3.35}, "fit": "1 cell of CoCr₂O₄(100) on 1 of InN(11-20), with [01-1] along [0001], in 35.1 Å² and 115 atoms; the film is strained by +4.5% and −2.5% in the plane and −1.3% along its normal", "values": {"valence_offset_eV": -0.08, "conduction_offset_eV": 3.09, "work_of_separation_J_per_m2": 2.47, "shortest_distance_across_A": 1.91, "interface_dipole_eV": 1.16, "alignment": "between types I and II, as the two valence edges are nearly level"}, "standard_errors": {"valence_offset_eV": 0.2, "conduction_offset_eV": 0.2, "interface_dipole_eV": 0.2}, "definitions": {"valence_offset_eV": "The film's valence edge less the substrate's.", "conduction_offset_eV": "The film's conduction edge less the substrate's.", "work_of_separation_J_per_m2": "The energy to part the interface into two relaxed slabs, with the film still strained.", "shortest_distance_across_A": "The shortest distance between an atom of the substrate and one of the film.", "interface_dipole_eV": "How far joining raises the film's levels against the substrate's, from where a common vacuum level puts them.", "standard_errors": "Rough allowances for tied endings, a field in a slab, charge in r²SCAN's bands or a semimetal's gap on the k-mesh. They aren't statistical, and leave out the method's own error."}, "search": ["the learned potential PET-MAD, with D3's dispersion, relaxed 32 placings of 2 pairs of endings, and has a work of separation of 2.59 J/m² for this one", "InN ends, before relaxing and in one cell of its face, in In₂N₂, In₂N₂ at 1.8 Å", "CoCr₂O₄ ends, before relaxing and in one cell of its face, in CrO₂, Co at 1.1 Å, Cr₂O₄ at 2.2 Å (the cut goes through a plane of Cr₂O₄, and leaves it partly filled, with CrO₂)", "the potential has no spin, and was given Zn in place of Co and Ga in place of Cr"], "other_endings": ["in the same DFT with CoCr₂O₄ ending in another arrangement of the same planes, which ranks 0.09 J/m² behind: valence offset −0.85 eV, conduction offset +2.32 eV, dipole +0.87 eV and work of separation 2.35 J/m², with a bare ionisation energy of 7.68 eV for CoCr₂O₄ and Cr–N nearest across (its joined cell's furthest atom, of Co, moved 1.16 Å; less sure, for a field in a slab and states deep in a bare slab's gap)"], "bonding": "shortest distance across 1.91 Å (Cr–N, the film's atom first); contacts within 1.17 times their covalent radii and 0.7 Å of both atoms' shortest: Cr–N 2.8 per nm² at 1.91 Å, O–In 5.7 per nm² at 2.05–2.10 Å, Co–N 2.8 per nm² at 2.08 Å", "magnetism": ["bulk CoCr₂O₄ is ferrimagnetic, with 2.6 µB on Co (opposed) and 2.8 µB on Cr and 3.0 µB for each formula unit, which came lowest from 7 collinear starts in VASP's r²SCAN before it was relaxed, by 5 meV for each magnetic atom; longer and non-collinear orders weren't tried, and the real crystal's may differ", "in our DFT code's spheres, which differ from VASP's, its magnetic atoms nearest the interface have 2.4 µB on Co and 2.1 µB on Cr, against 2.2 µB on Co and 2.0 µB on Cr at the bare face; inside the slab they have 2.4 µB on Cr and 2.4 µB on Co", "with spins started as in the bulk, the joined cell has 27.0 µB, and its parts 27.0"], "moments_of_the_structures_atoms_bohr_magnetons": [-0.0, -0.0, -0.0, -0.0, -0.0, -0.0, -0.0, -0.0, -0.0, -0.0, -0.0, -0.0, -0.0, -0.0, -0.0, -0.0, -0.0, -0.0, -0.0, 0.0, -0.0, -0.0, 0.0, 0.0, 0.0, -0.0, 0.0, 0.0, 0.0, -0.0, 0.0, 0.0, 0.0, 0.0, 0.0, 0.0, 0.0, -0.0, 0.0, 0.0, 0.0, 0.0, -0.0, 0.0, 0.0, -0.0, 0.0, 0.01, 0.0, 0.0, -0.03, -0.04, -0.17, 2.09, -0.11, -2.28, -0.04, -0.05, 2.36, 2.34, -0.05, -0.05, -2.37, -0.04, -0.03, 2.37, 2.38, -0.02, -0.02, -2.38, -0.04, -0.05, 2.41, 2.41, -0.05, -0.04, -2.38, -0.02, -0.02, 2.39, 2.39, -0.02, -0.02, -2.38, -0.04, -0.04, 2.41, 2.41, -0.04, -0.04, -2.38, -0.02, -0.03, 2.39, 2.39, -0.03, -0.02, -2.37, -0.04, -0.04, 2.39, 2.41, -0.04, -0.04, -2.38, -0.02, -0.0, 2.33, 2.33, -0.03, -0.03, -2.4, 0.02, 2.1, -0.09], "structure": {"cell_A": [[5.723, 0.0, 0.0], [0.0, 6.132, 0.0], [0.0, 0.0, 56.0]], "symbols": "In In N N In In N N In In N N In In N N In In N N In In N N In In N N In In N N In In N N In In N N In In N N In In N N In In N N O Cr O Co O O Cr Cr O O Co O O Cr Cr O O Co O O Cr Cr O O Co O O Cr Cr O O Co O O Cr Cr O O Co O O Cr Cr O O Co O O Cr Cr O O Co O O Cr Cr O O Co O Cr O", "substrate_atoms": 52, "positions_from_the_learned_potential_A": [[5.6, 3.88, 7.63], [2.74, 2.25, 7.63], [3.57, 4.13, 7.38], [0.71, 2.0, 7.38], [0.01, 0.99, 9.13], [2.87, 5.14, 9.14], [3.57, 1.03, 9.18], [0.71, 5.1, 9.18], [0.0, 4.08, 10.97], [2.87, 2.05, 10.97], [3.56, 4.1, 10.94], [0.7, 2.03, 10.93], [0.01, 1.02, 12.71], [2.87, 5.11, 12.71], [3.57, 1.02, 12.71], [0.7, 5.11, 12.71], [0.01, 4.09, 14.48], [2.87, 2.04, 14.48], [3.57, 4.09, 14.48], [0.7, 2.04, 14.48], [0.01, 1.02, 16.25], [2.87, 5.11, 16.25], [3.57, 1.02, 16.25], [0.7, 5.11, 16.25], [0.01, 4.09, 18.02], [2.87, 2.04, 18.02], [3.57, 4.09, 18.02], [0.7, 2.04, 18.02], [0.01, 1.02, 19.8], [2.87, 5.11, 19.8], [3.57, 1.02, 19.8], [0.7, 5.11, 19.8], [0.01, 4.09, 21.57], [2.87, 2.04, 21.57], [3.57, 4.09, 21.57], [0.7, 2.04, 21.57], [0.01, 1.02, 23.34], [2.87, 5.11, 23.34], [3.57, 1.02, 23.34], [0.7, 5.11, 23.34], [5.72, 4.09, 25.1], [2.88, 2.08, 25.07], [3.55, 4.13, 25.15], [0.71, 2.05, 25.09], [0.03, 0.97, 26.8], [2.86, 5.16, 26.97], [3.59, 1.06, 26.82], [0.69, 5.06, 26.87], [5.69, 3.97, 28.66], [2.92, 2.2, 28.51], [3.57, 4.23, 28.8], [0.8, 1.99, 28.63], [3.11, 0.68, 48.62], [3.96, 2.09, 48.09], [4.94, 3.54, 48.17], [2.84, 5.63, 47.21], [1.12, 2.07, 46.28], [4.27, 1.93, 46.19], [5.63, 3.61, 46.39], [5.68, 0.61, 46.01], [4.38, 5.23, 46.08], [1.23, 5.18, 46.23], [2.66, 2.03, 45.08], [5.67, 0.34, 44.12], [5.64, 3.74, 44.3], [1.35, 5.06, 44.14], [4.22, 5.09, 44.13], [2.78, 3.72, 44.06], [2.76, 0.32, 44.05], [5.64, 2.1, 43.18], [4.07, 5.11, 42.15], [1.48, 5.06, 42.15], [2.78, 0.49, 42.09], [2.77, 3.56, 42.09], [1.48, 2.0, 42.02], [4.07, 2.05, 42.02], [5.64, 5.09, 40.99], [2.75, 3.4, 40.12], [2.8, 0.65, 40.12], [4.21, 2.02, 40.04], [1.34, 2.02, 40.04], [5.66, 0.65, 39.96], [5.61, 3.4, 39.96], [2.77, 5.09, 39.08], [1.21, 2.05, 38.05], [4.34, 2.0, 38.05], [5.64, 3.56, 37.99], [5.64, 0.49, 37.99], [4.34, 5.06, 37.93], [1.21, 5.12, 37.93], [2.78, 2.02, 36.9], [5.61, 0.33, 36.02], [5.66, 3.72, 36.02], [1.34, 5.09, 35.94], [4.21, 5.09, 35.94], [2.8, 3.72, 35.86], [2.75, 0.33, 35.86], [5.57, 2.02, 35.02], [4.1, 5.09, 33.94], [1.47, 5.06, 33.96], [2.76, 0.47, 33.89], [2.82, 3.58, 33.89], [1.48, 2.07, 33.96], [4.04, 2.03, 33.8], [5.66, 5.0, 32.69], [2.7, 3.38, 31.83], [2.64, 0.64, 31.97], [4.1, 1.98, 31.77], [1.22, 2.12, 32.11], [5.66, 0.71, 31.82], [5.54, 3.3, 31.66], [2.79, 5.08, 30.54], [4.01, 1.17, 29.93], [0.09, 0.75, 29.9], [0.99, 5.31, 29.84]], "relaxed_positions_A": [[5.6, 3.88, 7.63], [2.74, 2.25, 7.63], [3.57, 4.13, 7.38], [0.71, 2.0, 7.38], [0.01, 0.99, 9.13], [2.87, 5.14, 9.14], [3.57, 1.03, 9.18], [0.71, 5.1, 9.18], [0.0, 4.08, 10.97], [2.87, 2.05, 10.97], [3.56, 4.1, 10.94], [0.7, 2.03, 10.93], [0.01, 1.02, 12.71], [2.87, 5.11, 12.71], [3.57, 1.02, 12.71], [0.7, 5.11, 12.71], [0.01, 4.09, 14.48], [2.87, 2.04, 14.48], [3.57, 4.09, 14.48], [0.7, 2.04, 14.48], [0.01, 1.02, 16.25], [2.87, 5.11, 16.25], [3.57, 1.02, 16.25], [0.7, 5.11, 16.25], [0.01, 4.09, 18.02], [2.87, 2.04, 18.02], [3.57, 4.09, 18.02], [0.7, 2.04, 18.02], [0.01, 1.02, 19.8], [2.87, 5.11, 19.8], [3.57, 1.02, 19.8], [0.7, 5.11, 19.8], [0.01, 4.09, 21.57], [2.87, 2.04, 21.57], [3.57, 4.09, 21.57], [0.7, 2.04, 21.57], [0.01, 1.02, 23.34], [2.87, 5.11, 23.34], [3.57, 1.02, 23.34], [0.7, 5.11, 23.34], [5.71, 4.1, 25.1], [2.87, 2.09, 25.07], [3.54, 4.14, 25.17], [0.7, 2.05, 25.09], [0.0, 0.98, 26.8], [2.85, 5.19, 26.98], [3.57, 1.09, 26.84], [0.68, 5.07, 26.87], [5.65, 3.97, 28.63], [2.91, 2.25, 28.52], [3.55, 4.3, 28.84], [0.79, 2.0, 28.61], [3.13, 0.62, 48.58], [3.98, 2.03, 48.06], [4.96, 3.47, 48.13], [2.85, 5.57, 47.17], [1.14, 2.01, 46.24], [4.28, 1.87, 46.15], [5.64, 3.55, 46.36], [5.69, 0.55, 45.97], [4.39, 5.17, 46.05], [1.24, 5.12, 46.19], [2.67, 1.97, 45.04], [5.69, 0.28, 44.08], [5.66, 3.68, 44.27], [1.36, 5.0, 44.1], [4.23, 5.03, 44.09], [2.79, 3.66, 44.02], [2.77, 0.26, 44.01], [5.65, 2.04, 43.14], [4.08, 5.05, 42.11], [1.49, 5.0, 42.11], [2.79, 0.43, 42.05], [2.79, 3.49, 42.05], [1.5, 1.94, 41.99], [4.08, 1.99, 41.99], [5.65, 5.03, 40.96], [2.77, 3.34, 40.08], [2.81, 0.59, 40.08], [4.22, 1.96, 40.0], [1.36, 1.96, 40.0], [5.68, 0.59, 39.92], [5.63, 3.34, 39.92], [2.79, 5.03, 39.04], [1.22, 1.99, 38.01], [4.36, 1.94, 38.02], [5.65, 3.49, 37.95], [5.65, 0.43, 37.95], [4.36, 5.0, 37.89], [1.22, 5.06, 37.89], [2.79, 1.96, 36.86], [5.63, 0.27, 35.98], [5.67, 3.66, 35.98], [1.36, 5.03, 35.9], [4.22, 5.03, 35.9], [2.81, 3.65, 35.83], [2.77, 0.27, 35.82], [5.63, 1.96, 34.95], [4.09, 5.02, 33.92], [1.49, 5.01, 33.93], [2.79, 0.4, 33.85], [2.81, 3.51, 33.86], [1.51, 1.97, 33.84], [4.07, 1.95, 33.8], [5.65, 4.95, 32.71], [2.76, 3.32, 31.86], [2.73, 0.53, 31.9], [4.19, 1.92, 31.8], [1.3, 1.99, 31.95], [5.66, 0.6, 31.8], [5.62, 3.25, 31.78], [2.75, 4.93, 30.65], [4.18, 1.47, 29.93], [0.16, 0.7, 29.85], [1.04, 5.26, 29.85]], "largest_force_eV_per_A": 0.03}, "notes_on_the_results": {"warnings": ["r²SCAN all but closes InN's gap, so its edges are less sure.", "CoCr₂O₄'s bare levels, and so the dipole, are those of its partly filled plane, and may be far from a real surface's. So may the line-up, where the crystals hardly bond.", "In r²SCAN's narrower gaps the two crystals' bands overlap, so charge that passes between them may make the offsets too small."]}, "run_times": ["structure search with the learned potential PET-MAD and D3 (115 atoms): 306 s on 16 vCPUs (Intel Xeon).", "r²SCAN+rVV10 potentials and edges of a bulk crystal in our DFT code, 2 runs (4 to 14 atoms): 4 to 11 s each on 16 vCPUs (AMD EPYC).", "HSE06 band edges of a bulk crystal in our DFT code, 2 runs (4 to 14 atoms): 6 to 33 s each on 16 vCPUs (AMD EPYC).", "r²SCAN+rVV10 relaxation of a slab in our DFT code, 6 runs (52 to 115 atoms): 71 to 3,809 s each on 16 vCPUs (AMD EPYC, Intel Xeon).", "r²SCAN+rVV10 single point of a slab in our DFT code, 5 runs (52 to 115 atoms): 23 to 560 s each on 16 vCPUs (AMD EPYC)."]}